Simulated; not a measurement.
{"formula": "NaVOF4", "space_group": "P2_1/c", "property": "band gap", "method": {"name": "HSE06, without phonons or spin–orbit coupling, but for the values that name the coupling", "program": "dft"}, "notes": ["HSE06's band edges were sought on its k-mesh, at points where the ground state's bands lie at or near their edges, and where its own levels pointed to a narrower gap. So a place that symmetry doesn't fix is usually taken from those bands, and is only rough.", "Coordinates of k are in the reciprocal axes of the conventional cell."], "values": {"band_gap_eV": 5.37, "gap_type": "indirect, but nearly direct", "valence_top_at": "zone-boundary point k = (0.5, 0, 0)", "conduction_bottom_at": "near k = (0, 0.26, 0)", "least_direct_gap_eV": 5.4, "least_direct_gap_at": "near k = (0.41, 0, 0.15)", "band_gap_with_spin_orbit_eV": 5.37}, "structure": {"cell": {"a": 5.612, "b": 5.009, "c": 13.407, "beta": 101.17}, "sites": [["Na", "4e", 0.1668, 0.1358, 0.3722], ["V", "4e", 0.3279, 0.1269, 0.144], ["O", "4e", 0.1656, 0.6104, 0.5938], ["F", "4e", 0.1073, 0.1869, 0.7007], ["F", "4e", 0.289, 0.1318, 0.5433], ["F", "4e", 0.3795, 0.5434, 0.3814], ["F", "4e", 0.432, -0.0059, 0.2746]], "relaxed_in": "r²SCAN", "starting_structure": "a guess, made by putting other elements into another crystal's structure, and relaxing or resizing it with learned potentials"}, "ground_state": {"method": "r²SCAN", "program": "dft", "energy_above_hull_meV_per_atom": 0, "band_gap_eV": 3.76, "magnetic_order": "none"}, "notes_on_the_results": {"notes": ["Spin–orbit coupling doesn't change the gap in r²SCAN on this structure, and so is taken not to change HSE06's."], "on_the_method": {"known_error": "In our tests on 35 oxides of early transition metals to which it gave over 4 eV, HSE06's gap was always wider than the measured one, mostly an edge of absorption, by 1.0 eV on average."}}, "run_times": {"this_property": ["HSE06 single point with band energies (28 atoms, 18 k-points, bands at 10 k-points): 37 s on 16 vCPUs (Intel Xeon).", "r²SCAN+SOC single point with band energies (28 atoms, 32 k-points, with a search for the band edges over many further k-points): 23 s on 16 vCPUs (Intel Xeon).", "Together these used 16 vCPU-minutes.", "Of these, the runs added for a study of the band edges with spin–orbit coupling (methods run: r²SCAN+SOC) used 6.1 vCPU-minutes.", "A calculation may also rest on runs that weren't added for it."]}}